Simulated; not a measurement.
{"material": "Fm-3m Cs₂PbCl₆(111) on P6₃/mmc K₃Bi(10-10)", "family": "junctions of semiconductors and insulators", "design": {"substrate": "K3Bi", "film": "Cs2PbCl6", "fit": 1}, "method": "Our DFT code. r²SCAN+rVV10 with PAW at 480 eV and a dipole correction, on two stoichiometric slabs that meet at one interface, in vacuum. A metal's slab is about 12 Å thick, and another's about 18 to 22 Å, or less in the densest crystals. The learned potential PET-MAD, with D3, thins the strained film, relaxes each slab's far face, and searches the placings of a few stored endings. It moves a magnetic metal, and some other magnets, only as a whole, and those thin as a usual metal does. For up to three pairs of endings, DFT then relaxes up to 6 Å on each side of the interface, with the rest of the film rigid, and the same atoms of each slab alone. The values are those of the pair with the highest work of separation less the cost of its two cuts, which is the potential's less what the bare slabs gain in DFT. Band edges are the unstrained bulk crystals' in HSE06, plus spin–orbit shifts from r²SCAN in VASP where an element is as heavy as Cu (in a magnet, only with Se, Br, Te or I). They are lined up by the atoms' potentials in each slab's middle, and followed to the interface along any field there. Where a metal's carriers enter r²SCAN's own bands, they are read just behind the relaxed atoms. The crystals were relaxed once beforehand in VASP's r²SCAN+rVV10, and PET-MAD ranked their faces.", "check_against_measurements": {"summary": "The valence offsets were compared with published measurements on 103 pairs, whatever face was measured, and the conduction offsets on 40, many of them derived from measured gaps. They were 0.91 and 0.93 eV off (root mean square). Half of the valence offsets were within 0.38 eV, but 19 missed by over 1 eV, and the worst by 3.9 eV. Sorted afterwards, those with a face that is said to be made neutral by a partly filled plane, or with a warning of a field, did no better than predicting no change, and those with a gap of over 6 eV were about 1.2 eV off. The work and the dipole are unchecked. About a fifth of the library was added after this comparison: most of its magnets, ordered alloys and semimetals, every crystal of over 24 atoms, and those with Pr, Nd or a noble gas.", "properties": {"valence offset": {"bar": "missed, with a mean error in a change of 0.92 eV, against a bar of 0.35 and 1.76 for predicting no change", "least_change_taken_as_resolved": "0.95 eV"}, "conduction offset": {"bar": "missed, with a mean error in a change of 0.70 eV, against a bar of 0.35 and 1.42 for predicting no change", "least_change_taken_as_resolved": "0.95 eV"}}}, "known_limit": "Our DFT code often warns that a k-mesh, which is shifted off Γ, lacks the crystal's symmetry. For 107 bulk crystals with that warning, the HSE06 gaps were within 0.1 eV of VASP's. Its effect on the slabs is untested.", "no_result": "In the learned potential PET-MAD the two crystals' atoms mix at once, so the search found no abrupt interface.", "run_times": ["HSE06 band edges of a bulk crystal in our DFT code, 2 runs (8 to 9 atoms): 17 s each on 16 vCPUs (AMD EPYC, Intel Xeon).", "r²SCAN+rVV10 potentials and edges of a bulk crystal in our DFT code, 2 runs (8 to 9 atoms): 6 to 8 s each on 16 vCPUs (AMD EPYC)."]}